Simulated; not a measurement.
{"property": "segregation of a dopant, solute or vacancy to a planar fault", "host": "AlN", "host_structure": "wurtzite", "fault": "prismatic stacking fault on (1 1 -2 0), with a shift of 1/2[1 -1 0 1]", "guest": "Mn on a site of Al, at a charge of −1", "series": ["Guests on sites of Al at the prismatic stacking fault on (1 1 -2 0), with a shift of 1/2[1 -1 0 1] in wurtzite AlN"], "definition": "A segregation energy is that of the cell with the guest at a site, less that with it at the reference, 11.8 Å from the fault's middle. A negative one means that the fault binds the guest. The cell has a uniform background of opposite charge, and no free carriers. The record is for this charge alone, which needn't be the stable one.", "method": "r²SCAN, with plane waves and PAW, in a fixed periodic cell of 240 sites, in which the faults lie 23 Å apart and the guest 10.0 Å from its images. The learned potential PET-MAD, which knows no charge, relaxed 24 starts, with the guest or its neighbours pushed off each site. r²SCAN relaxed every atom, from each ideal site, shaken and without symmetry. The plane waves faded out smoothly about a cutoff of 510 eV, with Gaussian smearing of 0.01 eV, and energies are taken to zero width. The k-mesh was 2×2×1, shifted off Γ. The DFT code's search for lower electronic states ran on each final structure, and included magnetic ones. HSE06 and PBEsol repeated the main sites as single points on r²SCAN's structures, at 480 and 480 eV. The structures were scaled by 1.002 for PBEsol, which brings the pure host to that functional's own volume. There is no spin–orbit coupling, and no vibration or temperature. Neighbours are listed out to 2.30 Å, or to 1.22 times the nearest one's distance if that is more.", "known_errors": "No segregation energy has been checked against a measurement. Wider or longer cells moved ten guests' energies by 0.003 eV (3%) on average, and at most by 0.019. A search with about three times the starts, and harder shakes, changed one of 32 cases drawn at random by over 0.01 eV: an interstitial H, by 0.08. None of those guests had a lone pair.", "segregation_energy_on_the_site_nearest_the_fault's_middle_eV": {"r2SCAN": -0.341, "HSE06": -0.314, "PBEsol": -0.291}, "agreement": "The methods agree on the sign. They span 0.05, or 16% of their mean size.", "sites": [{"height_ang": -0.9, "segregation_energy_eV": {"r2SCAN": -0.341, "HSE06": -0.314, "PBEsol": -0.291}, "r2SCAN": {"without_the_guest": {"neighbours_ang": "1 N at 1.863, 2 N at 1.898, 1 N at 1.947", "bader_charge_e": 2.49}, "neighbours_ang": "1 N at 2.007, 1 N at 2.044, 1 N at 2.084, 1 N at 2.234", "move_off_the_site_ang": 0.14, "bader_charge_e": 1.27, "moment_muB": 4.29, "gap_on_a_mesh_that_misses_the_band_edges_eV": 2.68}}, {"height_ang": -2.42, "segregation_energy_eV": {"r2SCAN": 0.28, "HSE06": 0.284, "PBEsol": 0.236}, "r2SCAN": {"without_the_guest": {"neighbours_ang": "1 N at 1.845, 1 N at 1.879, 2 N at 1.895", "bader_charge_e": 2.5}, "neighbours_ang": "1 N at 1.998, 1 N at 2.043, 1 N at 2.052, 1 N at 2.061", "move_off_the_site_ang": 0.04, "bader_charge_e": 1.29, "moment_muB": 4.24, "gap_on_a_mesh_that_misses_the_band_edges_eV": 2.93}}, {"height_ang": -3.98, "segregation_energy_eV": {"r2SCAN": -0.017}, "r2SCAN": {"without_the_guest": {"neighbours_ang": "3 N at 1.889, 1 N at 1.899", "bader_charge_e": 2.5}, "neighbours_ang": "2 N at 2.054, 1 N at 2.060, 1 N at 2.065", "move_off_the_site_ang": 0.0, "bader_charge_e": 1.29, "moment_muB": 4.26, "gap_on_a_mesh_that_misses_the_band_edges_eV": 3.08}}, {"height_ang": -5.53, "segregation_energy_eV": {"r2SCAN": 0.012}, "r2SCAN": {"without_the_guest": {"neighbours_ang": "3 N at 1.888, 1 N at 1.900", "bader_charge_e": 2.5}, "neighbours_ang": "3 N at 2.054, 1 N at 2.067", "move_off_the_site_ang": 0.0, "bader_charge_e": 1.29, "moment_muB": 4.26, "gap_on_a_mesh_that_misses_the_band_edges_eV": 3.02}}, {"height_ang": -10.19, "segregation_energy_eV": {"r2SCAN": -0.001}, "r2SCAN": {"without_the_guest": {"neighbours_ang": "3 N at 1.888, 1 N at 1.900", "bader_charge_e": 2.5}, "neighbours_ang": "3 N at 2.055, 1 N at 2.066", "move_off_the_site_ang": 0.0, "bader_charge_e": 1.29, "moment_muB": 4.26, "gap_on_a_mesh_that_misses_the_band_edges_eV": 2.9}}, {"height_ang": 11.75, "role": "the reference", "stands_at_eV": 0.0, "r2SCAN": {"without_the_guest": {"neighbours_ang": "3 N at 1.888, 1 N at 1.900", "bader_charge_e": 2.5}, "neighbours_ang": "3 N at 2.054, 1 N at 2.067", "move_off_the_site_ang": 0.0, "bader_charge_e": 1.29, "moment_muB": 4.26, "gap_on_a_mesh_that_misses_the_band_edges_eV": 2.9}}], "clean_fault_r2SCAN": {"energy_mJ_per_m2": 1136, "expansion_along_the_normal_ang": 0.19, "volume_for_each_site_ang3": 10.49}, "perfect_crystal_r2SCAN": {"space_group": "P6_3mc (186)", "unstrained_cell_to_which_the_indices_refer": {"a_ang": 3.107, "b_ang": 3.107, "c_ang": 4.979, "alpha": 90.0, "beta": 90.0, "gamma": 120.0}, "bulk_modulus_at_fixed_shape_and_sites_GPa": 211, "unstrained_gap_eV": 4.91}, "structures_r2SCAN": {"about": "The atoms are those nearest the guest, in Å from it, with z along the fault's normal.", "cell_ang": [[9.958, 0.0, 0.0], [0.0, 10.763, 0.0], [-2.489, 0.0, 23.493]], "at_a_height_of_-0.9_ang": ["Mn 0.000 0.000 0.000", "N 0.625 0.839 -1.712", "N 0.633 -0.152 1.937", "N -2.084 -0.052 -0.011", "N 0.621 -2.145 0.047", "Al -0.013 -1.922 1.779", "Al -0.019 2.549 -1.573", "Al 2.469 0.787 -1.552", "N 3.072 -0.076 -0.018", "Al 2.483 -0.157 1.803", "Al -2.534 0.792 -1.548", "Al -2.525 -0.138 1.790", "Al -0.027 -0.131 -3.120", "Al 2.468 -1.944 -0.004", "Al -2.514 -1.902 -0.018", "Al -0.018 -2.836 -1.509", "N -1.920 -1.988 1.790", "Al -0.023 0.763 3.343", "N 0.574 3.401 -0.035"], "at_the_reference": ["Mn 0.000 0.000 0.000", "N 0.650 -1.948 0.000", "N 0.650 0.971 1.691", "N 0.650 0.970 -1.691", "N -2.067 -0.002 0.000", "Al -2.501 0.895 1.553", "Al -2.501 0.895 -1.554", "Al -2.500 -1.796 0.000", "Al 2.499 0.901 1.563", "Al 2.499 0.900 -1.563", "Al 2.500 -1.806 0.000", "N 3.095 -0.001 0.000", "Al 0.011 2.690 -1.567", "Al 0.011 2.690 1.566", "Al 0.009 0.006 3.115", "Al 0.009 0.006 -3.116", "Al 0.010 -2.704 -1.549", "Al 0.010 -2.704 1.548"]}, "run_times": ["r²SCAN relaxation of the perfect crystal, in the DFT code (4 atoms): 10 s on 8 vCPUs (AMD EPYC).", "a search of a boundary's structures on the learned potential PET-MAD (60 atoms): 63 s on 16 vCPUs (AMD EPYC).", "r²SCAN relaxation of a fault, with single points of it and of the perfect crystal, in the DFT code (60 atoms): 410 s on 16 vCPUs (AMD EPYC).", "a search of a guest's sites and forms on the learned potential PET-MAD (240 atoms): 154 s on 16 vCPUs (AMD EPYC).", "r²SCAN runs of the wide cell without a guest, in the DFT code, 2 runs (240 atoms): 25 to 88 s each on 16 vCPUs (AMD EPYC, Intel Xeon).", "r²SCAN relaxation and single point of a guest at one site, in the DFT code, 6 runs (240 atoms): 322 to 1,126 s each on 16 vCPUs (AMD EPYC, Intel Xeon).", "HSE06 single points on r²SCAN's structures, in the DFT code (240 atoms): 72 s on one H100.", "PBEsol search for the perfect crystal's volume, in the DFT code (4 atoms): 4 s on 8 vCPUs (AMD EPYC).", "PBEsol single points on r²SCAN's structures, in the DFT code, 3 runs (240 atoms): 145 to 289 s each on 16 vCPUs (AMD EPYC, AMD EPYC 9755, Intel Xeon 6975P-C)."]}